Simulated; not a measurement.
{"property": "segregation of a dopant, solute or vacancy to a planar fault", "host": "GaAs", "host_structure": "zinc-blende", "fault": "extrinsic stacking fault on (1 1 1)", "guest": "Mg on a site of Ga, at a charge of −1", "series": ["Guests on sites of Ga at the extrinsic stacking fault on (1 1 1) in zinc-blende GaAs"], "definition": "A segregation energy is that of the cell with the guest at a site, less that with it at the reference, 11.1 Å from the fault's middle. A negative one means that the fault binds the guest. The cell has a uniform background of opposite charge, and no free carriers. The record is for this charge alone, which needn't be the stable one. The fault is polar: in r²SCAN an electron's potential energy steps by +0.003 eV across it, as the height rises towards the cation face. So a negative guest lies 0.003 eV higher anywhere above the fault, until free carriers screen the step. Its energies are shifted to count from the crystal on the other side, with the repeated cell's own field taken out. Every method takes r²SCAN's step, so they agree more than they otherwise would. ", "method": "r²SCAN in VASP 6.6.1, with plane waves and PAW, in a fixed periodic cell of 168 sites, in which the faults lie 23 Å apart and the guest 13.9 Å from its images. The learned potential PET-MAD, which knows no charge, relaxed 24 starts, with the guest or its neighbours pushed off each site. r²SCAN relaxed every atom, from each ideal site, shaken and without symmetry. It took the PAW files As, Ga and Mg, and our own optimiser moved the atoms. Any Bader charges are critic2's, on VASP's grid, and any moments are within the PAW spheres. The plane waves had a cutoff of 350 eV, with Gaussian smearing of 0.01 eV, and energies are taken to zero width. The k-mesh was 2×2×1, shifted off Γ. Each final structure was run with and without spin, unless it had closed shells and a gap of over 0.4 eV, and the lower state kept. HSE06 and PBEsol repeated the main sites as single points on r²SCAN's structures, at 350 and 350 eV. The structures were scaled by 1.002 for PBEsol, which brings the pure host to that functional's own volume. HSE06 began from r²SCAN's spin, at the one k-point (¼, ¼, ¼) and with a coarser grid for the orbitals, and its energies add r²SCAN's change from those to its own mesh and grid. There is no spin–orbit coupling, and no vibration or temperature. Neighbours are listed out to 3.00 Å, or to 1.22 times the nearest one's distance if that is more. The clean fault's and the perfect crystal's values are from smaller cells, with their own meshes and cutoffs. VASP's warning BRMIX is harmless where it comes from starting a charged cell with neutral atoms' densities.", "known_errors": "No segregation energy has been checked against a measurement. Wider or longer cells moved ten guests' energies by 0.003 eV (3%) on average, and at most by 0.019. A search with about three times the starts, and harder shakes, changed one of 32 cases drawn at random by over 0.01 eV: an interstitial H, by 0.08. None of those guests had a lone pair. Any checks and tests that are quoted were made in another program, our DFT code, on like cells. On 33 cases in semiconductors, the two programs' segregation energies differed on average by 0.005 eV (2%) in r²SCAN and 0.004 (2%) in HSE06, and at most by 0.04 of 1.5 eV.", "segregation_energy_on_the_site_nearest_the_fault's_middle_eV": {"r2SCAN": -0.014, "HSE06": -0.013, "PBEsol": -0.012}, "agreement": "The methods agree on the sign. They span 0.002, or 15% of their mean size.", "lowest_site_near_the_fault": {"height_ang": -4.52, "segregation_energy_eV": {"r2SCAN": -0.024, "HSE06": -0.024, "PBEsol": -0.022}}, "sites": [{"height_ang": -1.23, "segregation_energy_eV": {"r2SCAN": -0.014, "HSE06": -0.013, "PBEsol": -0.012}, "r2SCAN": {"without_the_guest": {"stacking": "cubic", "neighbours_ang": "4 As at 2.456"}, "neighbours_ang": "4 As at 2.539", "move_off_the_site_ang": 0.03, "bader_charge_e": 1.5, "gap_on_a_mesh_that_misses_the_band_edges_eV": 1.65}}, {"height_ang": 2.05, "segregation_energy_eV": {"r2SCAN": -0.02, "HSE06": -0.018, "PBEsol": -0.017}, "r2SCAN": {"without_the_guest": {"stacking": "hexagonal", "neighbours_ang": "3 As at 2.458, 1 As at 2.470"}, "neighbours_ang": "3 As at 2.537, 1 As at 2.547", "move_off_the_site_ang": 0.01, "bader_charge_e": 1.5, "gap_on_a_mesh_that_misses_the_band_edges_eV": 1.65}}, {"height_ang": -4.52, "segregation_energy_eV": {"r2SCAN": -0.024, "HSE06": -0.024, "PBEsol": -0.022}, "r2SCAN": {"without_the_guest": {"stacking": "hexagonal", "neighbours_ang": "3 As at 2.458, 1 As at 2.469"}, "neighbours_ang": "3 As at 2.538, 1 As at 2.546", "move_off_the_site_ang": 0.01, "bader_charge_e": 1.5, "gap_on_a_mesh_that_misses_the_band_edges_eV": 1.67}}, {"height_ang": 5.34, "segregation_energy_eV": {"r2SCAN": -0.013}, "r2SCAN": {"without_the_guest": {"stacking": "cubic", "neighbours_ang": "4 As at 2.457"}, "neighbours_ang": "3 As at 2.540, 1 As at 2.545", "move_off_the_site_ang": 0.02, "bader_charge_e": 1.5, "gap_on_a_mesh_that_misses_the_band_edges_eV": 1.67}}, {"height_ang": 8.61, "segregation_energy_eV": {"r2SCAN": 0.004}, "r2SCAN": {"without_the_guest": {"stacking": "cubic", "neighbours_ang": "4 As at 2.456"}, "neighbours_ang": "3 As at 2.534, 1 As at 2.538", "move_off_the_site_ang": 0.0, "bader_charge_e": 1.5, "gap_on_a_mesh_that_misses_the_band_edges_eV": 1.7}}, {"height_ang": -11.07, "role": "the reference", "stands_at_eV": 0.0, "r2SCAN": {"without_the_guest": {"stacking": "cubic", "neighbours_ang": "4 As at 2.456"}, "neighbours_ang": "4 As at 2.535", "move_off_the_site_ang": 0.0, "bader_charge_e": 1.5, "gap_on_a_mesh_that_misses_the_band_edges_eV": 1.72}}], "clean_fault_r2SCAN": {"energy_mJ_per_m2": 49.5, "expansion_along_the_normal_ang": 0.04, "volume_for_each_site_ang3": 22.85}, "perfect_crystal_r2SCAN": {"space_group": "F-43m (216)", "unstrained_cell_to_which_the_indices_refer": {"a_ang": 5.672, "b_ang": 5.672, "c_ang": 5.672, "alpha": 90.0, "beta": 90.0, "gamma": 90.0}, "bulk_modulus_at_fixed_shape_and_sites_GPa": 74, "unstrained_gap_on_its_own_denser_mesh_eV": 0.98}, "structures_r2SCAN": {"about": "The atoms are those nearest the guest, in Å from it, with z along the fault's normal.", "cell_ang": [[12.032, -6.947, 0.0], [0.0, 13.893, 0.0], [0.0, 0.0, 22.962]], "at_a_height_of_-1.23_ang": ["Mg 0.000 0.000 0.000", "As 2.078 -1.200 -0.826", "As -2.080 -1.198 -0.825", "As -0.002 2.401 -0.826", "As -0.001 0.002 2.541", "Ga 2.031 -1.171 -3.256", "Ga -2.033 -1.171 -3.255", "Ga -0.001 2.348 -3.256", "Ga 4.023 -0.028 0.006", "Ga 2.036 -3.470 0.006", "Ga 1.984 3.500 0.006", "Ga -2.040 -3.468 0.005", "Ga -4.026 -0.028 0.005", "Ga -1.988 3.501 0.005", "Ga -0.001 -2.291 3.326", "Ga -1.987 1.148 3.326", "Ga 1.985 1.147 3.326", "As -0.002 0.002 -4.058"], "at_the_reference": ["Mg 0.000 0.000 0.000", "As 2.067 1.196 -0.847", "As -0.002 -2.388 -0.846", "As -2.070 1.194 -0.845", "As -0.002 0.001 2.538", "Ga 4.020 0.030 -0.021", "Ga 1.988 -1.148 3.302", "Ga 1.984 -3.497 -0.021", "Ga 2.035 3.469 -0.021", "Ga -0.001 2.298 3.301", "Ga -1.991 -1.148 3.301", "Ga -1.987 -3.498 -0.022", "Ga -4.023 0.030 -0.021", "Ga -2.038 3.468 -0.022", "Ga 2.034 1.177 -3.267", "Ga -0.002 -2.350 -3.266", "Ga -2.038 1.178 -3.265"]}, "run_times": ["r²SCAN relaxation of the perfect crystal, in VASP (2 atoms): 119 s on 16 vCPUs (AMD EPYC).", "r²SCAN relaxation of a fault, with single points of it and of the perfect crystal, in VASP, 2 runs (14 to 32 atoms): 444 to 1,032 s each on 32 vCPUs (AMD EPYC).", "a search of a guest's sites and forms on the learned potential PET-MAD (168 atoms): 137 s on 16 vCPUs (AMD EPYC).", "r²SCAN runs of the wide cell without a guest, in VASP, 2 runs (168 atoms): 485 to 2,397 s each on 32 vCPUs (AMD EPYC).", "r²SCAN relaxation and single point of a guest at one site, in VASP, 6 runs (168 atoms): 965 to 1,735 s each on 32 vCPUs (AMD EPYC, Intel Xeon).", "HSE06 single points on r²SCAN's structures, in VASP, 4 runs (168 atoms): 1,668 to 2,393 s each on 32 vCPUs (AMD EPYC, Intel Xeon).", "PBEsol search for the perfect crystal's volume, in VASP (2 atoms): 22 s on 16 vCPUs (Intel Xeon).", "PBEsol single points on r²SCAN's structures, in VASP, 4 runs (168 atoms): 187 to 305 s each on 32 vCPUs (AMD EPYC)."]}